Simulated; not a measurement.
{"formula": "Zr2Ni14Si3", "space_group": "R-3m", "property": "plasma frequency and Fermi velocity", "method": {"name": "r²SCAN", "program": "The DFT code and BoltzTraP2 26.3.1", "known_error": "In our tests on 28 metals, its plasma frequencies missed the measured ones by 13% in the median and were mostly too high, most of all in the magnets Fe and FeSn, at 1.7 and 2.6 times the measured."}, "notes": ["BoltzTraP2 interpolated the bands from 723 irreducible k-points. The sums over the Fermi surface are at 300 K, without spin–orbit coupling. The plasma frequency is Drude's, unscreened. All electrons are taken to have one mean free path λ, which isn't calculated. Correlations that make electrons heavier are left out."], "values": {"plasma_frequency_eV": 2.63, "rms_fermi_velocity_1e5_m_per_s": 2.0, "resistivity_times_mean_free_path_1e-16_ohm_m2": 15.9, "lowest_plasma_frequency_eV": 2.44, "highest_plasma_frequency_eV": 2.73, "resistivity_times_mean_free_path_along_best_axis_1e-16_ohm_m2": 15.1, "resistivity_times_mean_free_path_along_worst_axis_1e-16_ohm_m2": 17.7}, "structure": {"cell": {"a": 8.056, "c": 11.846}, "sites": [["Zr", "6c", 0, 0, 0.3469], ["Ni", "6c", 0, 0, 0.101], ["Ni", "18f", 0.3012, 0, 0], ["Ni", "18h", 0.1643, 0.8357, 0.1807], ["Si", "9d", 0.5, 0, 0.5]], "relaxed_in": "r²SCAN", "starting_structure": "a guess, made by putting other elements into another crystal's structure, and relaxing or resizing it with learned potentials"}, "ground_state": {"method": "r²SCAN", "program": "dft", "energy_above_hull_meV_per_atom": 0, "magnetic_order": "none"}, "notes_on_the_results": {"notes": ["The plasma frequency is 2.73 eV in the ab plane and 2.44 along c, with a root mean square of 2.63. On their own k-mesh, these sums have 0.78 states per eV and atom at the Fermi level.", "The resistivity times λ is 15.1 × 10⁻¹⁶ Ω m² in the ab plane and 17.7 along c, with a harmonic mean of 15.9."]}, "run_times": {"this_property": ["r²SCAN single point with band energies, 8 runs (19 atoms, 200 k-points): from 13 s (bands at 50 k-points) to 78 s (bands at 320 k-points) on 16 vCPUs, summing to 5.2 min.", "BoltzTraP2, band interpolation and Boltzmann transport, 4 runs (19 atoms, 10 bands): from 5 s (290 irreducible k-points) to 9 s (723 irreducible k-points) on 4 vCPUs (AMD EPYC), summing to 26 s.", "Together these used 85 vCPU-minutes."]}}